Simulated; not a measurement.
{"film": "amorphous In–Zn oxide (In:Zn = 1:3)", "defect": "one H in an oxygen vacancy", "series": "Single H atoms in oxygen vacancies in amorphous In–Zn oxide (In:Zn = 1:3), from site to site", "method": "Plane-wave PAW DFT in our DFT code, at the one k-point (¼, ¼, ¼) and at the film's own fixed lattice. r²SCAN found the structures, with the middle of a smooth cutoff at 330 eV in the searches and then at 540 eV. HSE06, DD-PBE0 and HISS are single points at those structures, at 510 eV. DD-PBE0 has 1/ε∞ = 0.252 of exact exchange, by the film's calculated ε∞, and HISS is a double range-separated hybrid. An even number of electrons was relaxed without spin, and then tested for a lower magnetic state in r²SCAN, but in the hybrids only at saddles with a narrow gap. \"HSE06, relaxed\" is no single point, but has each structure converged again in HSE06. At each charge DFT relaxed starting structures about the site, and for a full shell that stayed there a learned potential proposed more. The lowest form at the site was taken, which needn't be the lowest in the cell. Where hops were searched, it then settled, step by step, into any lower minimum that it reaches with its electrons kept, either over less than 0.2 eV or, if that minimum is no hop away, by a way no higher than its lowest hop. Values are for the settled form unless they say otherwise. Only forms with the H on metal were searched, and a hydroxyl beside trapped electrons may lie lower. Further electrons count as the defect's if a metal within 4.2 Å of the H has a good share of them, so their trap may be a new bond beside it. Some starts at −1 moved metals or an O by 1 to 3 Å to make room for one, and how fast such a form arises is unknown. The learned potential followed up only the first round of those starts, and only where that gave a new or lower form. A hop moves an O or H by over 1.5 Å to another site, or changes what an H is bonded to. It keeps any trapped electrons at every minimum and saddle on its way, and in r²SCAN has a barrier back of at least 0.15 eV. Its barrier is r²SCAN's highest saddle over the start, with no zero-point energy or correction for images. Where it has several, those within 0.1 eV of that one were tested too, and some lower ones, as where its prefactor is large. Its rate adds the waiting time over any of them that lengthens the wait by a quarter or more in some method. An untested one may still be the slowest. A rate is along that one way, and counts no time in any minimum but the start. A hop's end may fall further. A single hop may be undone, so these aren't the activation energies of diffusion. Climbing-image nudged elastic bands (NEBs) ran towards the likeliest neighbouring minima. A saddle was sought at each hump, and any that converged was relaxed down both sides, until saddles, or NEBs with no hump, joined the two ends, or a few rounds had run. The lowest hops found are given, with each sort of end in turn. Rates are from harmonic transition-state theory with quantum modes and no thermal expansion, times Skodje and Truhlar's tunnelling factor for a parabolic barrier. A prefactor is one saddle's rate divided by exp(−barrier/kT), so it includes the zero-point energy, which the barrier leaves out. Every method's rate has r²SCAN's prefactor, in which any other mode within 15 cm⁻¹ of zero counts as 15. The modes are the whole cell's, at the lower cutoff. Structures and charges are r²SCAN's. In, Ga and Zn count as bonded to O within 2.65, 2.35 and 2.5 Å, and to H within 2.45, 2.2 and 2.25. A bond to O is broken or made if it passes that by 0.15 Å on both sides. Coordinates are in Å from the O, the vacant site, the H or the middle of two H.", "film's_making": "The film is modelled by 7 cubic, periodic and stoichiometric cells of 153 atoms, with no surface and no hydrogen of their own. A learned potential cooled each from a melt, at 30 K/ps from 1,900 to 700 K, at no pressure. Most compositions were cooled more slowly, but those like this one then tend to crystallise. 3 more of this film's cells were dropped for beginning to crystallise. r²SCAN relaxed the cells to zero pressure, though a cube keeps a shear stress of about 1 GPa, and aged them: it put a vacancy (neutral, and +2) or a proton at each O, or a hydride beside each metal atom, relaxed, undid that and relaxed again, and kept any form that was over 0.04 eV lower with no O–O or metal–metal bond. A wider search can still find lower ones. A sputtered or ALD film isn't made so, and its structure may differ.", "known_errors": "At 34 sites r²SCAN's search was repeated with twice the effort and another seed. Of their 50 lowest barriers, 37 stayed within 0.05 eV. The rest moved by a median of 24%, and three several-fold, mostly as the defect began in another form. At the full cutoff and with opposite finite differences, 12 hops' r²SCAN prefactors moved by 0.08 of a decade (root mean square; 20%), but the harmonic approximation itself wasn't tested. Converged again in cells eight times as large, in r²SCAN at the lower cutoff, 61 barriers moved by 0.10 eV (root mean square; 12% of their mean), and most where the defect rearranges the film widely. Nine more had saddles whose filled level lay over r²SCAN's conduction edge or within 0.3 eV of it, and at least four of those ionised. Even with their electrons kept at the defect, the nine fell by 25% on average (17% in HSE06 at those structures), and two by over 75%. At the same structures, 31 r²SCAN barriers differed in VASP by 0.05 eV (root mean square; 6%). Against the RPA at the same structures, 36 barriers of defects with H were on average 12% lower in r²SCAN, and 7 to 8% in HSE06 and DD-PBE0, while HISS's scattered by 12%. For 24 of bare vacancies, the root mean square difference was 5% in HSE06 and DD-PBE0, 10% in r²SCAN and 14% in HISS.", "lab_check": "We found no measured barrier or rate that is known to be this defect's, so these values are unchecked. Models of films' anneals and transistors' drift that were built on like calculations have missed their tests against measurements.", "cell": {"atoms": "In18 Zn54 O81", "side_Å": 12.46, "film's_density_g/cm³": 6.03}, "site": "cell 6, site 74 (In2Zn2), an O that was chosen at random, apart from its cell's others", "charges": [{"charge": "+1", "start": {"vacant_O_site_in_the_perfect_film": {"its_metals_(and_how_many_O_each_has)": "Zn at 1.98 Å (4 O), Zn at 2.04 Å (4 O), In at 2.20 Å (6 O), In at 2.24 Å (5 O)", "Bader_charge_e": -1.29, "electron's_potential_energy_over_the_mean_at_O_eV": -0.16}, "hydrogen_is": "H on metal", "hydrogen": [{"nearest_O_Å": 2.623, "its_metals": "Zn at 1.70 Å (3 O), Zn at 1.84 Å (3 O)", "Bader_charge_e": -0.46}]}, "search": "36 relaxations at neighbouring places, 19 NEBs and 20 saddles", "hops": [{"hop": "H moves among the metals, but ends on the same ones", "saddles_on_the_way": 1, "H_moves_Å": [1.51], "film's_change": {"furthest_move": "O by 1.44 Å", "move_over_0.5_Å": "4 O, 4 Zn and 1 In", "bonds_broken": "2 Zn–O", "bonds_made": "1 In–O and 2 Zn–O"}, "saddle": {"its_unstable_mode_moves_most": "O", "hydrogen": [{"nearest_O_Å": 2.789, "its_metals": "Zn at 1.59 Å (2 O), Zn at 1.86 Å (3 O)", "Bader_charge_e": -0.4}], "moving_O's_metals": "Zn at 1.90 Å (3 O), Zn at 1.94 Å (4 O), In at 2.15 Å (5 O)", "atoms_within_3.5_Å_of_the_moving_O_xyz": "O 0.00 0.00 0.00; Zn 0.03 1.34 -1.35; Zn -0.07 0.12 1.94; In -1.28 -1.71 -0.17; O -1.13 -1.58 1.96; H -1.77 1.79 -1.25; Zn 2.86 0.07 -0.86; Zn -2.07 2.21 0.25; O -1.33 -1.93 -2.24; O 1.03 3.01 -1.08; O 0.09 -3.37 0.01; O 3.15 1.05 0.69", "imaginary_wavenumber_cm⁻¹": 53}, "end": {"hydrogen_is": "H on metal", "hydrogen": [{"nearest_O_Å": 2.654, "its_metals": "Zn at 1.64 Å (3 O), Zn at 1.92 Å (3 O)", "Bader_charge_e": -0.44}]}, "end_over_the_start_eV": {"r²SCAN": 0.34, "HSE06": 0.49, "DD-PBE0": 0.49, "HISS": 0.63, "HSE06, relaxed": 0.46}, "barrier_eV": {"r²SCAN": 0.52, "HSE06": 0.61, "DD-PBE0": 0.61, "HISS": 0.65, "HSE06, relaxed": 0.59}, "barrier's_range_across_methods": {"eV": 0.13, "percent_of_their_mean": 22}, "zero-point_change_eV": 0.02, "rates": {"100 °C": {"prefactor_THz": 11.0, "log10_of_the_rate_per_second": {"r²SCAN": 6.0, "HSE06": 4.8, "DD-PBE0": 4.8, "HISS": 4.3, "HSE06, relaxed": 5.1}, "range_in_decades": 1.7, "H's_rate_over_D's": 0.8}, "250 °C": {"prefactor_THz": 14.0, "log10_of_the_rate_per_second": {"r²SCAN": 8.1, "HSE06": 7.3, "DD-PBE0": 7.3, "HISS": 6.9, "HSE06, relaxed": 7.5}, "range_in_decades": 1.2, "H's_rate_over_D's": 0.9}, "400 °C": {"prefactor_THz": 16.0, "log10_of_the_rate_per_second": {"r²SCAN": 9.3, "HSE06": 8.6, "DD-PBE0": 8.6, "HISS": 8.3, "HSE06, relaxed": 8.8}, "range_in_decades": 1.0, "H's_rate_over_D's": 0.9}}, "notes": ["In HISS there is little or no barrier back, so the end wouldn't last."]}, {"hop": "from H on metal to a hydroxyl", "saddles_on_the_way": 1, "H_moves_Å": [1.01], "film's_change": {"furthest_move": "Zn by 0.98 Å", "move_over_0.5_Å": "2 Zn, 4 O and 1 In", "bonds_broken": "3 In–O and 1 Zn–O", "bonds_made": "2 In–O and 2 Zn–O"}, "saddle": {"its_unstable_mode_moves_most": "H", "hydrogen": [{"nearest_O_Å": 1.41, "next_O_Å": 2.87, "between_those_O_Å": 2.73, "nearest_O's_metals": "Zn at 1.87 Å (3 O), Zn at 1.98 Å (4 O), In at 2.39 Å (6 O)", "its_metals": "Zn at 1.82 Å (3 O), In at 2.40 Å (4 O)", "Bader_charge_e": -0.04}], "atoms_within_3.5_Å_of_the_moving_H_xyz": "H 0.00 0.00 0.00; O 1.33 -0.46 -0.11; Zn -0.55 1.18 1.28; In -2.39 -0.26 0.02; In 0.11 -2.51 -0.22; Zn 1.67 -0.51 1.84; Zn 1.99 0.67 -1.45; O 0.48 -2.11 1.90; O 0.46 0.66 2.95; O -2.03 -2.30 0.39; O 0.28 2.92 1.15; O -2.46 1.17 1.62; O 0.31 -2.27 -2.32; O -2.53 -0.04 -2.13", "imaginary_wavenumber_cm⁻¹": 1289}, "end": {"hydrogen_is": "a hydroxyl", "hydrogen": [{"nearest_O_Å": 0.983, "next_O_Å": 2.87, "between_those_O_Å": 2.86, "nearest_O's_metals": "Zn at 1.96 Å (4 O), Zn at 1.98 Å (4 O)", "Bader_charge_e": 0.49}], "trapped_electrons": {"of_the_highest_filled_level": "In with 4 O has 13% (and gains 0.52 e), Zn with 3 O has 10% (and gains 0.31 e)", "closest_of_those_metals": "In–Zn at 2.64 Å, against 2.89 in the perfect film"}}, "end_over_the_start_eV": {"r²SCAN": 0.59, "HSE06": 0.6, "DD-PBE0": 0.63, "HISS": 0.85, "HSE06, relaxed": 0.59}, "barrier_eV": {"r²SCAN": 1.31, "HSE06": 1.41, "DD-PBE0": 1.43, "HISS": 1.64, "HSE06, relaxed": 1.41}, "barrier's_range_across_methods": {"eV": 0.33, "percent_of_their_mean": 23}, "zero-point_change_eV": -0.05, "rates": {"100 °C": {"prefactor_THz": 59.0, "log10_of_the_rate_per_second": {"r²SCAN": -4.0, "HSE06": -5.3, "DD-PBE0": -5.5, "HISS": -8.4, "HSE06, relaxed": -5.3}, "range_in_decades": 4.4, "H's_rate_over_D's": 3.7}, "250 °C": {"prefactor_THz": 21.0, "log10_of_the_rate_per_second": {"r²SCAN": 0.7, "HSE06": -0.3, "DD-PBE0": -0.4, "HISS": -2.5, "HSE06, relaxed": -0.3}, "range_in_decades": 3.2, "H's_rate_over_D's": 2.1}, "400 °C": {"prefactor_THz": 15.0, "log10_of_the_rate_per_second": {"r²SCAN": 3.3, "HSE06": 2.6, "DD-PBE0": 2.5, "HISS": 0.9, "HSE06, relaxed": 2.6}, "range_in_decades": 2.5, "H's_rate_over_D's": 1.8}}, "notes": ["At the end, in r²SCAN, the highest filled level lies over the conduction edge or within 0.3 eV of it, so in a larger cell the band may take its electrons."]}, {"hop": "from H on metal to a hydroxyl", "saddles_on_the_way": 1, "H_moves_Å": [1.46], "film's_change": {"furthest_move": "O by 0.64 Å", "move_over_0.5_Å": "1 O", "bonds_broken": "1 Zn–O"}, "saddle": {"its_unstable_mode_moves_most": "H", "hydrogen": [{"nearest_O_Å": 1.392, "next_O_Å": 2.96, "between_those_O_Å": 3.33, "nearest_O's_metals": "Zn at 1.96 Å (4 O), Zn at 2.02 Å (4 O), In at 2.15 Å (4 O)", "its_metals": "Zn at 2.04 Å (3 O), Zn at 2.05 Å (3 O)", "Bader_charge_e": 0.0}], "atoms_within_3.5_Å_of_the_moving_H_xyz": "H 0.00 0.00 0.00; O -1.13 -0.33 -0.74; Zn 2.02 0.26 -0.17; Zn 0.33 0.68 1.91; In -2.02 -0.89 1.13; Zn -1.58 1.23 -1.83; Zn -0.60 -1.90 -1.90; O -1.59 0.64 2.41; In 1.02 -2.71 0.82; O 2.79 -1.27 0.91; O 2.47 0.41 -2.08; O -1.21 -2.79 1.24; O 0.94 -2.94 -1.23; O 0.97 2.48 2.20", "imaginary_wavenumber_cm⁻¹": 1350}, "end": {"hydrogen_is": "a hydroxyl", "hydrogen": [{"nearest_O_Å": 0.992, "next_O_Å": 3.22, "between_those_O_Å": 3.41, "nearest_O's_metals": "Zn at 2.00 Å (4 O), Zn at 2.10 Å (4 O), In at 2.27 Å (4 O)", "Bader_charge_e": 0.51}], "trapped_electrons": {"of_the_highest_filled_level": "Zn with 3 O has 15% (and gains 0.56 e), Zn with 3 O has 10% (and gains 0.34 e)", "closest_of_those_metals": "Zn–Zn at 2.76 Å, against 3.19 in the perfect film"}}, "end_over_the_start_eV": {"r²SCAN": 0.91, "HSE06": 0.89, "DD-PBE0": 0.91, "HISS": 1.14, "HSE06, relaxed": 0.89}, "barrier_eV": {"r²SCAN": 1.42, "HSE06": 1.5, "DD-PBE0": 1.51, "HISS": 1.78, "HSE06, relaxed": 1.5}, "barrier's_range_across_methods": {"eV": 0.35, "percent_of_their_mean": 23}, "zero-point_change_eV": -0.08, "rates": {"100 °C": {"prefactor_THz": 1600.0, "log10_of_the_rate_per_second": {"r²SCAN": -4.0, "HSE06": -5.0, "DD-PBE0": -5.2, "HISS": -8.8, "HSE06, relaxed": -5.0}, "range_in_decades": 4.8, "H's_rate_over_D's": 4.2}, "250 °C": {"prefactor_THz": 480.0, "log10_of_the_rate_per_second": {"r²SCAN": 1.0, "HSE06": 0.2, "DD-PBE0": 0.1, "HISS": -2.5, "HSE06, relaxed": 0.2}, "range_in_decades": 3.4, "H's_rate_over_D's": 2.2}, "400 °C": {"prefactor_THz": 310.0, "log10_of_the_rate_per_second": {"r²SCAN": 3.8, "HSE06": 3.3, "DD-PBE0": 3.2, "HISS": 1.2, "HSE06, relaxed": 3.3}, "range_in_decades": 2.7, "H's_rate_over_D's": 1.8}}}]}], "note_on_the_runs": "A run of rough relaxations has up to four, with the time of all and the steps of the longest.", "run_times": ["rough r²SCAN relaxations of a search, in our DFT code, 9 runs (153 atoms): 261 to 585 s each on 8 vCPUs (AMD EPYC).", "rough r²SCAN bands, with their saddles and descents, in our DFT code, 19 runs (153 atoms): 113 to 1,425 s each on 8 vCPUs (AMD EPYC).", "r²SCAN saddle search and single point, in our DFT code, 3 runs (153 atoms): 276 to 318 s each on 8 vCPUs (AMD EPYC).", "single points in HSE06, DD-PBE0, HISS, with the search for lower states, in our DFT code, 6 runs (153 atoms): 33 to 81 s each on one H200.", "HSE06 saddle search and single point, in our DFT code, 3 runs (153 atoms): 24 to 29 s each on one H200.", "r²SCAN relaxation and single point, in our DFT code, 3 runs (153 atoms): 185 to 242 s each on 8 vCPUs (AMD EPYC).", "HSE06 relaxation and single point, in our DFT code, 3 runs (153 atoms): 20 to 26 s each on one H200.", "the whole cell's rough r²SCAN force constants, by finite differences, in our DFT code, 4 runs (153 atoms): 129 to 140 s each on one H200."]}